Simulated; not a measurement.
{"material": "Pm-3m TmAu(110) on Pnma ScAlO₃(100)", "family": "metals on semiconductors and insulators", "design": {"substrate": "ScAlO3", "film": "TmAu", "fit": 1}, "method": "One abrupt interface between two stoichiometric slabs in vacuum, at 0 K, with the film strained to the substrate. Indices are on the axes of each space group's standard setting. Each crystal was relaxed beforehand in r²SCAN+rVV10 in VASP. The learned potential PET-MAD ranked its faces and endings, and with D3 chose the arrangement, and but for magnetic metals and some other magnets set the film's thinning and inner displacements and each slab's far face, which DFT holds as they are. r²SCAN+rVV10 in our DFT code (PAW, 480 eV, dipole correction) relaxed up to 6 Å on each side of the interface, and the same atoms of each slab alone, for up to three pairs of endings. The values are those of the pair with the highest work of separation less the cost of its two cuts, which is the potential's less what the bare slabs gain in DFT. Band edges are those of the unstrained bulk crystals in HSE06, plus any spin–orbit shift from r²SCAN in VASP, lined up by the atoms' potentials in each slab's middle, and followed to the interface along any field there.", "check_against_measurements": {"summary": "The barriers were compared with published measurements on 249 pairs, whatever face was measured and with a pair's two barriers related by its measured gap, and were 0.45 eV off for electrons and 0.53 for holes (root mean square), with the largest misses on wide gaps. Their differences between two substrates under one metal beat predicting none, though for electrons only narrowly without the gaps of over 5 eV, but those between two metals on one substrate didn't: they were 0.44 eV off against 0.38, though 70% of those measured at 0.2 eV or more had the right sign. The works were compared with those of 62 pairs, mostly from liquid drops on ceramics or glass and then raised by 28% (the median by which the solid metals' calculated surface energies exceed their liquids' measured surface tensions), and were 0.76 J/m² too high on average, most of all on nitrides, SiC and diamond, and their differences were worse than predicting none (1.04 against 0.54 J/m²). The dipole is unchecked. Where two metals' barriers were calculated to differ by 0.65 eV or more, the measured difference was typically a third of that, so a ranking of metals is the calculation's, and may not hold in real contacts. The 25 electron barriers that were calculated at 0.6 eV or less, with 1.5 eV or more for holes, were 0.5 eV too low on average. About a fifth of the library was added after this comparison: most of its magnets, ordered alloys and semimetals, every crystal of over 24 atoms, and those with Pr, Nd or a noble gas. Eleven electron barriers with those metals, seven of them Cr's, were then 0.77 eV off, or 0.43 without Cr on BN, which was 2.2 eV too low. Three more were stopped unfinished.", "properties": {"electron barrier": {"bar": "missed, with an error in a change of substrate of 0.63 eV, against a bar of 0.40 and 1.31 for predicting no change", "least_change_taken_as_resolved": "0.65 eV"}, "hole barrier": {"bar": "missed, with an error in a change of substrate of 0.80 eV, against a bar of 0.40 and 1.71 for predicting no change", "least_change_taken_as_resolved": "0.8 eV"}}, "failed": {"a barrier's change between two metals on one substrate": "an error of 0.44 eV, against a bar of 0.40 and 0.38 for predicting no change", "work of separation": "an error in a change of 1.04 J/m², against a bar of 0.45 and 0.54 for predicting no change"}}, "known_limit": "Against measurements of liquid metals on crystals with a gap, this method's works of separation did worse than predicting no change. They are those of ideal, clean faces, and can be many times the measured ones, above all on diamond, SiC and nitrides. Where our DFT code holds a lanthanide's 4f shell in the core, it uses pslibrary's PAW files with an added f projector. That projector was set by agreement with VASP, so a repeat in VASP isn't wholly independent.", "warnings": ["The 4f electrons of Tm are held in the core, as for a trivalent atom, by pslibrary's PAW files with an added f projector that was set by agreement with VASP.", "Nothing tests how far the two crystals would react in time, or whether this interface could be grown. Other faces, endings or oxygen contents can give very different values."], "substrate": {"formula": "ScAlO3", "space_group": "Pnma", "lattice_lengths_A": [5.224, 7.183, 4.926], "face": "(100)", "cells_in_the_ending": 1, "outer_planes_before_relaxing": "O₂, ScO at 0.7 Å, Al₂O at 1.1 Å, Sc at 1.4 Å", "on_the_relaxed_bare_face": "each element's outermost atom lies at a depth of 0.0 Å for O, 0.6 Å for Sc and 0.9 Å for Al", "hse06_gap_eV": 6.54, "r2scan_rvv10_gap_without_spin_orbit_coupling_eV": 5.15, "spin_orbit_coupling_included": false, "bare_ionisation_energy_eV": 7.93, "bare_electron_affinity_eV": 1.39}, "film": {"formula": "TmAu", "space_group": "Pm-3m", "lattice_lengths_A": [3.51, 3.51, 3.51], "face": "(110)", "cells_in_the_ending": 1, "outer_planes_before_relaxing": "TmAu, TmAu at 2.5 Å", "on_the_relaxed_bare_face": "each element's outermost atom lies at a depth of 0.0 Å for Tm and 0.2 Å for Au", "note": "The lattice lengths are the unstrained crystal's, and the bare levels the strained film's.", "bare_work_function_eV": 3.56}, "fit": "2 cells of TmAu(110) on 1 of ScAlO₃(100), with [1-10] along [001], in 35.4 Å² and 90 atoms; the film is strained by +2.3% and −0.8% in the plane and −0.8% along its normal", "values": {"electron_barrier_eV": 1.65, "hole_barrier_eV": 4.89, "work_of_separation_J_per_m2": 2.25, "shortest_distance_across_A": 2.12, "interface_dipole_eV": 0.52}, "standard_errors": {}, "definitions": {"electron_barrier_eV": "The substrate's conduction edge less the Fermi level.", "hole_barrier_eV": "The Fermi level less the substrate's valence edge.", "work_of_separation_J_per_m2": "The energy to part the interface into two relaxed slabs, with the film still strained.", "shortest_distance_across_A": "The shortest distance between an atom of the substrate and one of the film.", "interface_dipole_eV": "How far joining raises the film's levels against the substrate's, from where a common vacuum level puts them."}, "search": ["the learned potential PET-MAD, with D3's dispersion, relaxed 32 placings, and has a work of separation of 2.12 J/m² for this one", "ScAlO₃ ends, before relaxing and in one cell of its face, in O₂, ScO at 0.7 Å, Al₂O at 1.1 Å, Sc at 1.4 Å", "TmAu ends, before relaxing and in one cell of its face, in TmAu, TmAu at 2.5 Å", "the potential has no spin, and was given Y in place of Tm"], "other_endings": [], "bonding": "shortest distance across 2.12 Å (Tm–O, the film's atom first); contacts within 1.17 times their covalent radii and 0.7 Å of both atoms' shortest: Tm–O 5.7 per nm² at 2.12 Å, Au–Sc 2.8 per nm² at 2.95 Å", "structure": {"cell_A": [[4.926, 0.0, 0.0], [0.0, 7.183, 0.0], [0.0, 0.0, 43.2]], "symbols": "O O Sc O Al Al O Sc O O O O Sc O Al Al O Sc O O O O Sc O Al Al O Sc O O O O Sc O Al Al O Sc O O O O Sc O Al Al O Sc O O O O Sc O Al Al O Sc O O O O Sc O Al Al O Sc O O Tm Au Tm Au Tm Au Tm Au Tm Au Tm Au Tm Au Tm Au Tm Au Tm Au", "substrate_atoms": 70, "positions_from_the_learned_potential_A": [[3.26, 3.43, 6.6], [3.26, 0.16, 6.6], [2.61, 5.39, 7.2], [0.54, 1.8, 7.13], [4.82, 0.12, 7.55], [4.82, 3.47, 7.55], [4.58, 5.39, 7.52], [2.49, 1.8, 7.6], [1.48, 4.02, 8.43], [1.48, 6.75, 8.43], [4.0, 3.17, 9.11], [4.0, 0.42, 9.12], [0.15, 5.39, 9.68], [1.85, 1.8, 9.78], [2.45, 0.03, 10.04], [2.45, 3.56, 10.04], [3.04, 5.39, 10.21], [4.83, 1.8, 10.44], [0.96, 4.04, 11.08], [0.96, 6.74, 11.08], [3.4, 3.16, 11.64], [3.4, 0.43, 11.64], [2.36, 5.39, 12.3], [0.59, 1.8, 12.44], [0.0, 0.0, 12.66], [0.0, 3.59, 12.66], [4.34, 5.39, 12.89], [2.57, 1.8, 13.03], [1.52, 4.03, 13.68], [1.52, 6.75, 13.68], [3.98, 3.16, 14.26], [3.98, 0.43, 14.26], [0.1, 5.39, 14.91], [1.88, 1.8, 15.05], [2.46, 0.0, 15.27], [2.46, 3.59, 15.27], [3.05, 5.39, 15.5], [4.82, 1.8, 15.64], [0.94, 4.03, 16.29], [0.94, 6.75, 16.29], [3.4, 3.16, 16.87], [3.4, 0.43, 16.87], [2.36, 5.39, 17.52], [0.59, 1.8, 17.66], [0.0, 0.0, 17.89], [0.0, 3.59, 17.89], [4.34, 5.39, 18.11], [2.57, 1.8, 18.25], [1.52, 4.03, 18.9], [1.52, 6.75, 18.9], [3.98, 3.17, 19.51], [3.98, 0.43, 19.52], [0.1, 5.39, 20.08], [1.9, 1.8, 20.33], [2.46, 7.16, 20.49], [2.46, 3.61, 20.49], [3.05, 5.39, 20.77], [4.82, 1.8, 20.84], [0.93, 4.03, 21.47], [0.93, 6.74, 21.47], [3.39, 3.19, 22.18], [3.39, 0.4, 22.18], [2.41, 5.39, 22.81], [0.44, 1.8, 22.93], [0.03, 7.09, 23.0], [0.03, 3.69, 23.0], [4.33, 5.39, 23.37], [2.41, 1.8, 23.44], [1.53, 3.85, 24.04], [1.53, 6.93, 24.04], [1.4, 0.01, 36.6], [3.86, 1.8, 36.28], [3.86, 0.0, 33.93], [1.4, 1.8, 34.14], [1.4, 7.18, 31.4], [3.86, 1.79, 31.4], [3.84, 0.04, 28.87], [1.36, 1.8, 28.7], [1.39, 0.0, 26.19], [3.78, 1.8, 26.28], [1.4, 3.6, 36.6], [3.86, 5.39, 36.28], [3.86, 3.59, 33.93], [1.4, 5.39, 34.14], [1.4, 3.59, 31.4], [3.86, 5.38, 31.4], [3.84, 3.56, 28.87], [1.37, 5.4, 28.83], [1.39, 3.59, 26.19], [3.85, 5.39, 26.68]], "relaxed_positions_A": [[3.26, 3.43, 6.6], [3.26, 0.16, 6.6], [2.61, 5.39, 7.2], [0.54, 1.8, 7.13], [4.82, 0.12, 7.55], [4.82, 3.47, 7.55], [4.58, 5.39, 7.52], [2.49, 1.8, 7.6], [1.48, 4.02, 8.43], [1.48, 6.75, 8.43], [4.0, 3.17, 9.11], [4.0, 0.42, 9.12], [0.15, 5.39, 9.68], [1.85, 1.8, 9.78], [2.45, 0.03, 10.04], [2.45, 3.56, 10.04], [3.04, 5.39, 10.21], [4.83, 1.8, 10.44], [0.96, 4.04, 11.08], [0.96, 6.74, 11.08], [3.4, 3.16, 11.64], [3.4, 0.43, 11.64], [2.36, 5.39, 12.3], [0.59, 1.8, 12.44], [0.0, 0.0, 12.66], [0.0, 3.59, 12.66], [4.34, 5.39, 12.89], [2.57, 1.8, 13.03], [1.52, 4.03, 13.68], [1.52, 6.75, 13.68], [3.98, 3.16, 14.26], [3.98, 0.43, 14.26], [0.1, 5.39, 14.91], [1.88, 1.8, 15.05], [2.46, 0.0, 15.27], [2.46, 3.59, 15.27], [3.05, 5.39, 15.5], [4.82, 1.8, 15.64], [0.94, 4.03, 16.29], [0.94, 6.75, 16.29], [3.4, 3.16, 16.87], [3.4, 0.43, 16.87], [2.36, 5.39, 17.52], [0.59, 1.8, 17.66], [0.0, 0.0, 17.89], [0.0, 3.59, 17.89], [4.34, 5.39, 18.11], [2.57, 1.8, 18.25], [1.52, 4.03, 18.9], [1.52, 6.75, 18.9], [3.98, 3.15, 19.49], [3.98, 0.44, 19.49], [0.1, 5.39, 20.11], [1.89, 1.8, 20.29], [2.47, 7.17, 20.51], [2.47, 3.61, 20.51], [3.06, 5.39, 20.75], [4.82, 1.8, 20.86], [0.93, 4.02, 21.46], [0.93, 6.75, 21.46], [3.4, 3.17, 22.14], [3.4, 0.42, 22.14], [2.41, 5.39, 22.83], [0.47, 1.8, 22.9], [0.04, 7.1, 23.02], [0.04, 3.68, 23.02], [4.33, 5.39, 23.33], [2.45, 1.8, 23.45], [1.55, 3.85, 24.03], [1.55, 6.92, 24.03], [1.38, 0.01, 36.23], [3.84, 1.8, 35.91], [3.84, 0.0, 33.56], [1.38, 1.8, 33.77], [1.38, 7.18, 31.03], [3.85, 1.8, 31.03], [3.85, 0.04, 28.63], [1.36, 1.8, 28.55], [1.42, -0.01, 26.13], [3.81, 1.8, 26.06], [1.38, 3.6, 36.23], [3.84, 5.4, 35.91], [3.84, 3.6, 33.56], [1.38, 5.39, 33.77], [1.38, 3.59, 31.03], [3.85, 5.39, 31.03], [3.85, 3.56, 28.63], [1.39, 5.39, 28.68], [1.42, 3.6, 26.13], [3.88, 5.39, 26.52]], "largest_force_eV_per_A": 0.052}, "run_times": ["structure search with the learned potential PET-MAD and D3 (90 atoms): 203 s on 16 vCPUs (AMD EPYC).", "r²SCAN+rVV10 potentials and edges of a bulk crystal in our DFT code (20 atoms): 5 s on 16 vCPUs (AMD EPYC).", "HSE06 band edges of a bulk crystal in our DFT code (20 atoms): 11 s on 16 vCPUs (AMD EPYC).", "r²SCAN+rVV10 relaxation of a slab in our DFT code, 3 runs (20 to 90 atoms): 36 to 166 s each on 16 vCPUs (AMD EPYC).", "r²SCAN+rVV10 single point of a slab in our DFT code, 3 runs (20 to 90 atoms): 20 to 294 s each on 16 vCPUs (AMD EPYC, Intel Xeon)."]}